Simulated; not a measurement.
{"material": "F-43m ZnSe(111)A on R3m InSe(0001)", "family": "junctions of semiconductors and insulators", "design": {"substrate": "InSe R3m", "film": "ZnSe", "fit": 1}, "method": "One abrupt interface between two stoichiometric slabs in vacuum, at 0 K, with the film strained to the substrate. Indices are on the axes of each space group's standard setting. Each crystal was relaxed beforehand in r²SCAN+rVV10 in VASP. The learned potential PET-MAD ranked its faces and endings, and with D3 chose the arrangement, and but for magnetic metals and some other magnets set the film's thinning and inner displacements and each slab's far face, which DFT holds as they are. r²SCAN+rVV10 in our DFT code (PAW, 480 eV, dipole correction) relaxed up to 6 Å on each side of the interface, and the same atoms of each slab alone, for up to three pairs of endings. The values are those of the pair with the highest work of separation less the cost of its two cuts, which is the potential's less what the bare slabs gain in DFT. Band edges are those of the unstrained bulk crystals in HSE06, plus any spin–orbit shift from r²SCAN in VASP, lined up by the atoms' potentials in each slab's middle, and followed to the interface along any field there.", "check_against_measurements": {"summary": "The valence offsets were compared with published measurements on 103 pairs, whatever face was measured, and the conduction offsets on 40, many of them derived from measured gaps. They were 0.91 and 0.93 eV off (root mean square). Half of the valence offsets were within 0.38 eV, but 19 missed by over 1 eV, and the worst by 3.9 eV. Sorted afterwards, those with a face that is said to be made neutral by a partly filled plane, or with a warning of a field, did no better than predicting no change, and those with a gap of over 6 eV were about 1.2 eV off. The work and the dipole are unchecked. About a fifth of the library was added after this comparison: most of its magnets, ordered alloys and semimetals, every crystal of over 24 atoms, and those with Pr, Nd or a noble gas.", "properties": {"valence offset": {"bar": "missed, with a mean error in a change of 0.92 eV, against a bar of 0.35 and 1.76 for predicting no change", "least_change_taken_as_resolved": "0.95 eV"}, "conduction offset": {"bar": "missed, with a mean error in a change of 0.70 eV, against a bar of 0.35 and 1.42 for predicting no change", "least_change_taken_as_resolved": "0.95 eV"}}}, "known_limit": "Our DFT code often warns that a k-mesh, which is shifted off Γ, lacks the crystal's symmetry. For 107 bulk crystals with that warning, the HSE06 gaps were within 0.1 eV of VASP's. Its effect on the slabs is untested.", "warnings": ["Nothing tests how far the two crystals would react in time, or whether this interface could be grown. Other faces, endings or oxygen contents can give very different values."], "caution": "Some of these results are doubtful; see the notes after them.", "substrate": {"formula": "InSe", "space_group": "R3m", "lattice_lengths_A": [4.022, 4.022, 25.297], "face": "(0001)", "cells_in_the_ending": 1, "outer_planes_before_relaxing": "Se, In at 1.3 Å", "on_the_relaxed_bare_face": "each element's outermost atom lies at a depth of 0.0 Å for Se and 1.3 Å for In", "hse06_gap_eV": 1.12, "r2scan_rvv10_gap_without_spin_orbit_coupling_eV": 0.8, "spin_orbit_coupling_included": true, "bare_ionisation_energy_eV": 5.68, "bare_electron_affinity_eV": 4.55}, "film": {"formula": "ZnSe", "space_group": "F-43m", "lattice_lengths_A": [5.645, 5.645, 5.645], "face": "(111)A", "cells_in_the_ending": 4, "outer_planes_before_relaxing": "Zn₃, Se₄ at 0.8 Å", "on_the_relaxed_bare_face": "each element's outermost atom lies at a depth of 0.0 Å for Zn and 0.1 Å for Se", "note": "The lattice lengths are the unstrained crystal's, and the bare levels the strained film's.", "hse06_gap_eV": 2.34, "r2scan_rvv10_gap_without_spin_orbit_coupling_eV": 1.87, "spin_orbit_coupling_included": true, "bare_ionisation_energy_eV": 5.52, "bare_electron_affinity_eV": 3.18}, "fit": "4 cells of ZnSe(111)A on 4 of InSe(0001), with [1-10] along [1-210], in 56.0 Å² and 104 atoms; the film is strained by +0.8% and +0.8% in the plane and −0.4% along its normal", "values": {"valence_offset_eV": 0.65, "conduction_offset_eV": 1.87, "work_of_separation_J_per_m2": 0.36, "shortest_distance_across_A": 2.93, "interface_dipole_eV": 0.49, "alignment": "staggered (type II), with the lower conduction edge in InSe and the higher valence edge in ZnSe"}, "standard_errors": {}, "definitions": {"valence_offset_eV": "The film's valence edge less the substrate's.", "conduction_offset_eV": "The film's conduction edge less the substrate's.", "work_of_separation_J_per_m2": "The energy to part the interface into two relaxed slabs, with the film still strained.", "shortest_distance_across_A": "The shortest distance between an atom of the substrate and one of the film.", "interface_dipole_eV": "How far joining raises the film's levels against the substrate's, from where a common vacuum level puts them."}, "search": ["the learned potential PET-MAD, with D3's dispersion, relaxed 32 placings of 2 pairs of endings, and has a work of separation of 0.44 J/m² for this one", "InSe ends, before relaxing and in one cell of its face, in Se, In at 1.3 Å", "ZnSe(111)A is made neutral by a partly filled outer plane, and ends, before relaxing and in 4 cells of its face, in Zn₃, Se₄ at 0.8 Å"], "other_endings": ["in the same DFT with ZnSe ending in Se, Zn₄ at 2.4 Å, which ranks 0.36 J/m² behind: valence offset −0.71 eV, conduction offset +0.51 eV, dipole −0.02 eV and work of separation 0.17 J/m², with a bare ionisation energy of 6.36 eV for ZnSe and Se–Se nearest across (its joined cell's furthest atom, of Se, moved 2.43 Å; less sure, for a rearranged joined cell and a rearranged bare slab)"], "bonding": "shortest distance across 2.93 Å (Zn–Se, the film's atom first); contacts within 1.17 times their covalent radii and 0.7 Å of both atoms' shortest: none", "structure": {"cell_A": [[8.044, 0.0, 0.0], [-4.022, 6.966, 0.0], [0.0, 0.0, 60.48]], "symbols": "Se In In Se Se In In Se Se In In Se Se In In Se Se In In Se Se In In Se Se In In Se Se In In Se Se In In Se Se In In Se Se In In Se Se In In Se Zn Se Se Se Se Zn Zn Zn Zn Se Se Se Se Zn Zn Zn Zn Se Se Se Se Zn Zn Zn Zn Se Se Se Se Zn Zn Zn Zn Se Se Se Se Zn Zn Zn Zn Se Se Se Se Zn Zn Zn Zn Se Se Se Se Zn Zn Zn", "substrate_atoms": 48, "positions_from_the_learned_potential_A": [[2.02, 3.49, 7.43], [0.0, 2.33, 8.7], [-0.0, 2.32, 11.5], [4.02, 0.0, 12.77], [-0.0, 2.32, 15.87], [2.01, 1.16, 17.14], [2.01, 1.16, 19.93], [0.0, 2.32, 21.2], [2.01, 1.16, 24.3], [-0.0, 0.0, 25.57], [-2.0, 3.47, 28.36], [2.02, 1.15, 29.68], [4.03, 0.01, 7.43], [-2.01, 5.81, 8.7], [-2.01, 5.81, 11.5], [2.01, 3.48, 12.77], [-2.01, 5.81, 15.87], [0.0, 4.64, 17.14], [0.0, 4.64, 19.93], [-2.01, 5.81, 21.2], [-0.0, 4.64, 24.3], [6.03, 3.48, 25.56], [0.05, 0.01, 28.36], [0.01, 4.64, 29.62], [-2.01, 3.49, 7.43], [4.03, 2.33, 8.7], [4.02, 2.32, 11.5], [8.04, 0.0, 12.77], [4.02, 2.32, 15.87], [6.03, 1.16, 17.14], [6.03, 1.16, 19.93], [4.02, 2.32, 21.2], [6.03, 1.16, 24.3], [4.02, 0.0, 25.57], [2.02, 3.43, 28.36], [6.04, 1.14, 29.62], [0.0, 0.01, 7.43], [2.02, 5.81, 8.7], [2.01, 5.81, 11.5], [6.03, 3.48, 12.77], [2.01, 5.81, 15.87], [4.02, 4.64, 17.14], [4.02, 4.64, 19.93], [2.01, 5.81, 21.2], [4.02, 4.64, 24.3], [2.01, 3.48, 25.57], [3.99, 0.01, 28.36], [4.02, 4.64, 29.62], [2.02, 5.8, 53.05], [2.04, 3.54, 52.28], [-1.98, 3.47, 52.4], [3.98, 6.92, 52.29], [0.08, 6.93, 52.27], [2.02, 1.15, 51.56], [6.06, 1.32, 51.36], [4.19, 4.56, 51.37], [-0.11, 4.55, 51.36], [2.03, 1.15, 49.08], [6.06, 1.15, 48.94], [4.05, 4.63, 48.94], [0.02, 4.63, 48.94], [-1.99, 5.79, 48.19], [2.03, 5.79, 48.19], [4.05, 2.31, 48.19], [0.02, 2.31, 48.19], [-1.99, 5.79, 45.74], [2.03, 5.79, 45.74], [4.05, 2.31, 45.74], [0.02, 2.31, 45.74], [-1.99, 3.47, 44.94], [2.03, 3.47, 44.94], [0.02, 6.96, 44.94], [-4.0, 6.96, 44.94], [-1.99, 3.47, 42.49], [2.03, 3.47, 42.49], [0.02, 6.96, 42.49], [-4.0, 6.96, 42.49], [6.06, 1.15, 41.69], [2.03, 1.15, 41.69], [0.02, 4.63, 41.69], [4.05, 4.63, 41.69], [6.06, 1.15, 39.25], [2.03, 1.15, 39.25], [0.02, 4.63, 39.25], [4.05, 4.63, 39.25], [2.03, 5.79, 38.45], [-1.99, 5.79, 38.45], [0.02, 2.31, 38.45], [4.05, 2.31, 38.45], [2.03, 5.79, 36.01], [-1.99, 5.8, 36.02], [0.02, 2.31, 36.02], [4.03, 2.31, 36.02], [2.03, 3.47, 35.17], [-1.99, 3.47, 35.25], [-4.0, 6.96, 35.17], [0.02, 6.96, 35.17], [2.02, 3.3, 32.74], [-2.0, 3.47, 32.78], [0.16, 0.08, 32.74], [3.88, 0.08, 32.74], [6.04, 1.01, 32.44], [3.91, 4.71, 32.44], [0.14, 4.71, 32.44]], "relaxed_positions_A": [[2.02, 3.49, 7.43], [0.0, 2.33, 8.7], [0.0, 2.32, 11.5], [4.02, 0.0, 12.77], [0.0, 2.32, 15.87], [2.01, 1.16, 17.14], [2.01, 1.16, 19.93], [0.0, 2.32, 21.2], [2.01, 1.16, 24.3], [-0.0, 0.0, 25.57], [-2.01, 3.48, 28.35], [2.01, 1.16, 29.67], [4.03, 0.01, 7.43], [-2.01, 5.81, 8.7], [-2.01, 5.81, 11.5], [2.01, 3.48, 12.77], [-2.01, 5.81, 15.87], [0.0, 4.64, 17.14], [0.0, 4.64, 19.93], [-2.01, 5.81, 21.2], [0.0, 4.64, 24.3], [6.03, 3.48, 25.56], [0.04, 0.02, 28.35], [0.01, 4.65, 29.6], [-2.01, 3.49, 7.43], [4.03, 2.33, 8.7], [4.02, 2.32, 11.5], [8.04, 0.0, 12.77], [4.02, 2.32, 15.87], [6.03, 1.16, 17.14], [6.03, 1.16, 19.93], [4.02, 2.32, 21.2], [6.03, 1.16, 24.3], [4.02, 0.0, 25.57], [2.01, 3.44, 28.35], [6.03, 1.15, 29.6], [0.0, 0.01, 7.43], [2.02, 5.81, 8.7], [2.01, 5.81, 11.5], [6.03, 3.48, 12.77], [2.01, 5.81, 15.87], [4.02, 4.64, 17.14], [4.02, 4.64, 19.93], [2.01, 5.81, 21.2], [4.02, 4.64, 24.3], [2.01, 3.48, 25.57], [3.98, 0.02, 28.35], [4.02, 4.65, 29.59], [2.02, 5.79, 53.06], [2.04, 3.54, 52.29], [-1.98, 3.47, 52.4], [3.98, 6.92, 52.3], [0.08, 6.92, 52.27], [2.02, 1.14, 51.57], [6.06, 1.31, 51.37], [4.19, 4.55, 51.37], [-0.12, 4.55, 51.37], [2.03, 1.15, 49.09], [6.05, 1.15, 48.94], [4.04, 4.63, 48.94], [0.02, 4.63, 48.94], [-1.99, 5.79, 48.19], [2.03, 5.79, 48.19], [4.04, 2.31, 48.19], [0.02, 2.31, 48.19], [-1.99, 5.79, 45.74], [2.03, 5.79, 45.74], [4.04, 2.31, 45.74], [0.02, 2.31, 45.74], [-1.99, 3.47, 44.94], [2.03, 3.47, 44.94], [0.02, 6.95, 44.94], [-4.0, 6.95, 44.94], [-1.99, 3.47, 42.5], [2.03, 3.47, 42.5], [0.02, 6.95, 42.5], [-4.0, 6.95, 42.5], [6.05, 1.15, 41.7], [2.03, 1.15, 41.7], [0.02, 4.63, 41.7], [4.04, 4.63, 41.7], [6.05, 1.15, 39.25], [2.03, 1.15, 39.25], [0.02, 4.63, 39.25], [4.04, 4.63, 39.25], [2.03, 5.79, 38.45], [-1.99, 5.79, 38.45], [0.02, 2.31, 38.45], [4.04, 2.31, 38.45], [2.02, 5.79, 35.99], [-2.0, 5.8, 36.01], [0.02, 2.31, 36.01], [4.03, 2.31, 36.01], [2.02, 3.46, 35.18], [-2.0, 3.47, 35.26], [-4.0, 6.96, 35.18], [0.0, 6.96, 35.17], [2.02, 3.29, 32.73], [-2.0, 3.47, 32.77], [0.16, 0.07, 32.73], [3.86, 0.09, 32.73], [6.04, 1.0, 32.53], [3.9, 4.7, 32.53], [0.14, 4.71, 32.53]], "largest_force_eV_per_A": 0.006}, "notes_on_the_results": {"warnings": ["ZnSe's bare levels, and so the dipole, are those of its partly filled plane, and may be far from a real surface's. So may the line-up, where the crystals hardly bond."]}, "run_times": ["structure search with the learned potential PET-MAD and D3 (104 atoms): 181 s on 16 vCPUs (Intel Xeon).", "r²SCAN+rVV10 potentials and edges of a bulk crystal in our DFT code, 2 runs (2 to 4 atoms): 5 to 8 s each on 16 vCPUs (Intel Xeon).", "HSE06 band edges of a bulk crystal in our DFT code, 2 runs (2 to 4 atoms): 6 to 13 s each on 16 vCPUs (AMD EPYC).", "r²SCAN+rVV10 relaxation of a slab in our DFT code, 5 runs (48 to 104 atoms): 42 to 209 s each on 16 vCPUs (AMD EPYC, Intel Xeon).", "r²SCAN+rVV10 single point of a slab in our DFT code, 5 runs (48 to 104 atoms): 61 to 320 s each on 16 vCPUs (AMD EPYC, Intel Xeon)."]}